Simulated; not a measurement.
{"formula": "SrNb6Sn6", "space_group": "P6/mmm", "property": "Bader charges", "method": {"name": "r²SCAN, with Bader's analysis of the density", "program": "our DFT code", "known_error": "In our tests on over 100 crystals, our DFT code's and VASP's mean charges of an element differed by 0.01 e in the median, and by about 0.3 e at most, in perchlorates, where our DFT code's match a calculation with all the electrons."}, "notes": ["Sites are numbered by element in the order of the structure's list, and are given only where an element's atoms differ by 0.05 e or more.", "A Bader charge is not an oxidation state: in a salt it's usually smaller, and in an alloy it also counts how the atoms share the space.", "Our own script averages the atoms' charges, and gives any maximum of the density on a bond between two like atoms of a non-metal or metalloid to those atoms.", "Electrons between the atoms, as in an electride, count as an atom's unless the density has a maximum there.", "The values leave out spin–orbit coupling."], "structure": {"cell": {"a": 5.818, "c": 9.726}, "sites": [["Sr", "1a", 0, 0, 0], ["Nb", "6i", 0.5, 0, 0.2521], ["Sn", "2c", "1/3", "2/3", 0], ["Sn", "2d", "1/3", "2/3", 0.5], ["Sn", "2e", 0, 0, 0.3183]], "relaxed_in": "r²SCAN", "starting_structure": "a guess, made by putting other elements into another crystal's structure, and relaxing or resizing it with learned potentials"}, "values": {"mean_charges_e": {"Sr": 1.25, "Nb": 0.5, "Sn": -0.7}, "charges_of_unlike_sites_e": {"Sn1": -0.9, "Sn2": -0.51, "Sn3": -0.7}, "mean_basin_volumes_Å3": {"Sr": 17.6, "Nb": 18.0, "Sn": 26.6}}, "ground_state": {"method": "r²SCAN", "program": "our DFT code", "energy_above_hull_meV_per_atom": 29, "magnetic_order": "none"}, "run_times": {"this_property": ["Our DFT code, r²SCAN single point with Bader charges (13 atoms, 405 k-points): 30 s on 4 vCPUs (AMD EPYC)."]}}